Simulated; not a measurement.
{"formula": "Ba3CdIrO6", "space_group": "R-3c", "property": "magnetic ground state among collinear orders", "method": {"name": "r²SCAN", "program": "The DFT code, and the DFT code for spin–orbit coupling, in r²SCAN's locally collinear form", "known_error": "On insulators without a U in our tests, it told rightly whether a magnet has a net moment or is an antiferromagnet in 124 of 135, missed measured ordered moments by 0.4 μB on average, and gave an order to 9 of 22 that really have none. Its competing phases and elements may have used any of our builds. Put on one zero, their energies agreed within 0.13 meV per atom in nine of ten, but about one magnetic run in fifty ended in another state."}, "notes": ["The moments are spins alone, and a site's is that within a sphere whose radius is about 0.4 of its atom's shortest bond. That holds only a third to three quarters of a 4d or 5d ion's spin.", "The values with spin–orbit coupling rest on a further run, with no atom moved and the spins started along c. All the others leave it out.", "The ground state's two gaps alone don't show whether spin–orbit coupling has inverted the bands.", "The magnetic orders were compared without spin–orbit coupling, which is strong on Ir, and can change which is lowest."], "caution": "Some of these results are doubtful; see the notes after them.", "values": {"magnetic_order": "ferromagnetic", "kind_of_order_is_decided_in_this_method": false, "net_moment_μB_per_formula_unit": 1.0, "magnetisation_T": 0.066, "site_moments_μB": {"Ir": 0.46, "O": [0.07, 0.01]}, "with_spin_orbit": {"sizes_of_spin_moments_μB": {"Ir": 0.13}, "net_spin_moment_μB_per_formula_unit": 0.27}, "without_it_on_the_same_k_points": {"sizes_of_spin_moments_μB": {"Ir": 0.46}, "net_spin_moment_μB_per_formula_unit": 1.0}, "list_of_orders": [{"order": "parallel spins", "energy_meV_per_magnetic_atom": 0}, {"order": "spins opposed in none of the Ir–Ir pairs at 5.98 Å, all at 6.17 Å and half at 6.19 Å", "energy_meV_per_magnetic_atom": 0.6}, {"order": "spins opposed in none of the Ir–Ir pairs at 5.98 Å, none at 6.17 Å and all at 6.19 Å", "energy_meV_per_magnetic_atom": 2.1}, {"order": "spins opposed in all of the Ir–Ir pairs at 5.98 Å, all at 6.17 Å and none at 6.19 Å", "energy_meV_per_magnetic_atom": 7.2}]}, "structure": {"cell": {"a": 10.135, "c": 11.968}, "sites": [["Ba", "18e", 0.3603, 0, 0.25], ["Cd", "6a", 0, 0, 0.25], ["Ir", "6b", 0, 0, 0], ["O", "36f", 0.0162, 0.1658, 0.3945]], "relaxed_in": "r²SCAN", "starting_structure": "a guess, made by putting other elements into another crystal's structure, and relaxing or resizing it with learned potentials"}, "ground_state": {"method": "r²SCAN", "program": "The DFT code, and the DFT code for spin–orbit coupling, in r²SCAN's locally collinear form", "energy_above_hull_meV_per_atom": 0}, "notes_on_the_results": {"notes": ["By their coarse meshes of k-points, the list's energies can be several meV off.", "The runs in the list of orders may have filled the orbitals otherwise than the ground state, in which case their energies don't measure only the coupling of its spins.", "The magnetic order is undecided, since the lowest states are too close to rank with confidence. One of them has opposed spins and no net moment, and the values are for another.", "This is the lowest state found from 16 collinear starts. The list's distances and energies, per Ir, are from rougher runs with fewer k-points, on one structure close to the final one. With the two compared states relaxed and with the full k-points, the best other state lies 0.6 meV per Ir higher. The list leaves out further states, from +8.2 up.", "Parallel spins gain 31 meV per Ir on leaving the crystal's symmetry, under which the electrons share a degenerate level's orbitals equally. That comes from filling some of those orbitals rather than others, together with the distortion, and mostly from the filling if the atoms hardly move.", "A distortion to a lower symmetry strains the crystal by up to 0.8% and shifts atoms by up to 0.04 Å, which is averaged out in the structure that is given. Before that averaging, Ir has 6 O (2 at 2.02, 2 at 2.03 and 2 at 2.08 Å).", "Without a U, the gap in r²SCAN of a compound with moments on an open d shell can be several times too narrow.", "The two runs' gaps are 0.31 eV with the coupling and 0.09 eV without it. The gap with the coupling is given as it stands, so its difference from the ground state's own gap includes the change of PAW data. With the coupling, single spins ended up to 63° from their starting order and axis, so its changes include that.", "With spin–orbit coupling, Ir's spin density can point many ways within each atom, and r²SCAN has no unique form for that. The run with it takes the locally collinear form, which follows the spin's direction at each point. The gap and Ir's spin can depend strongly on that choice, and on the code. The projected form, which is the DFT code's default and takes only the spin along one axis, tends to give narrower gaps, and the multicollinear form wider ones. None is known to be the most accurate.", "The integral of the spin density's size, whatever its direction, is 1.02 μB per formula unit with the coupling and 1.09 without it."]}}